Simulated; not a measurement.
{"formula": "Zn2(TeO3)F2", "space_group": "Pnma", "property": "infrared spectrum", "method": {"name": "r²SCAN, from the harmonic vibrations at Γ and the Born charges", "program": "dft", "known_error": "In our tests of r²SCAN on 200 measured infrared and Raman lines of 41 crystals, half of the frequencies were within 1.6% and nine in ten within 7%, soft ones worst, but no intensity was compared with a measurement."}, "notes": ["By symmetry, the optical modes are 13Ag + 11B1g + 13B2g + 11B3g, seen in Raman spectra alone; 12B1u + 10B2u + 12B3u, seen in infrared spectra alone; and 11Au, seen in neither.", "Only a few kinds of bond are examined in naming a mode's motion, so it may also stretch others.", "The lines are at their harmonic, transverse frequencies. Stability away from Γ wasn't calculated. Intensities are areas, averaged over directions and for a mole of the formula as it's written. A relative one has the largest as 100, and is null where symmetry forbids the line. Brackets give the direction of the field that is absorbed. Only the main shares of the kinetic energy are given.", "The values leave out spin–orbit coupling.", "The remaining notes are on the crystal's structure and ground state.", "The gap in r²SCAN is typically 20 to 30% too narrow, by our tests."], "structure": {"cell": {"a": 7.452, "b": 10.166, "c": 5.246}, "sites": [["Zn", "8d", 0.0835, 0.0694, 0.2415], ["Te", "4c", 0.3003, 0.25, 0.6851], ["O", "4c", 0.1489, 0.25, 0.3896], ["O", "8d", 0.0413, 0.6166, 0.086], ["F", "8d", 0.162, 0.5421, 0.5701]], "relaxed_in": "r²SCAN", "starting_structure": "a guess, made by putting other elements into another crystal's structure, and relaxing or resizing it with learned potentials"}, "values": {"infrared_active_lines": 34, "strongest_line_cm-1": 678, "its_intensity_km_per_mol": 662, "total_intensity_km_per_mol": 3522, "highest_polar_longitudinal_frequency_cm-1": 781, "lines": [{"frequency_cm-1": 66, "symmetry": "Au", "relative_intensity": null, "raman_active": false, "kinetic_energy": "Te 49%, Zn 39%"}, {"frequency_cm-1": 83, "symmetry": "B2u (∥ b)", "relative_intensity": 0, "raman_active": false, "kinetic_energy": "Zn 79%"}, {"frequency_cm-1": 88, "symmetry": "B2g", "relative_intensity": null, "raman_active": true, "kinetic_energy": "Te 65%, Zn 18%"}, {"frequency_cm-1": 89, "symmetry": "Ag", "relative_intensity": null, "raman_active": true, "kinetic_energy": "Te 79%"}, {"frequency_cm-1": 89, "symmetry": "B3u (∥ a)", "relative_intensity": 2, "raman_active": false, "kinetic_energy": "Zn 47%, Te 31%, O 17%"}, {"frequency_cm-1": 100, "symmetry": "B1u (∥ c)", "relative_intensity": 1, "raman_active": false, "kinetic_energy": "Te 45%, O 27%"}, {"frequency_cm-1": 104, "symmetry": "B3g", "relative_intensity": null, "raman_active": true, "kinetic_energy": "Te 48%, Zn 34%"}, {"frequency_cm-1": 105, "symmetry": "Au", "relative_intensity": null, "raman_active": false, "kinetic_energy": "Zn 48%, F 26%"}, {"frequency_cm-1": 108, "symmetry": "Ag", "relative_intensity": null, "raman_active": true, "kinetic_energy": "Zn 48%, Te 38%"}, {"frequency_cm-1": 113, "symmetry": "B1g", "relative_intensity": null, "raman_active": true, "kinetic_energy": "Zn 87%"}, {"frequency_cm-1": 119, "symmetry": "B3u (∥ a)", "relative_intensity": 0, "raman_active": false, "kinetic_energy": "Te 54%, Zn 28%"}, {"frequency_cm-1": 120, "symmetry": "B2g", "relative_intensity": null, "raman_active": true, "kinetic_energy": "Te 49%, O 30%, F 17%"}, {"frequency_cm-1": 120, "symmetry": "B2u (∥ b)", "relative_intensity": 1, "raman_active": false, "kinetic_energy": "Zn 71%, O 15%"}, {"frequency_cm-1": 123, "symmetry": "B3g", "relative_intensity": null, "raman_active": true, "kinetic_energy": "Zn 54%, F 26%"}, {"frequency_cm-1": 127, "symmetry": "Ag", "relative_intensity": null, "raman_active": true, "kinetic_energy": "Zn 54%, Te 29%"}, {"frequency_cm-1": 131, "symmetry": "Au", "relative_intensity": null, "raman_active": false, "kinetic_energy": "Zn 76%, O 21%"}, {"frequency_cm-1": 138, "symmetry": "B1u (∥ c)", "relative_intensity": 1, "raman_active": false, "kinetic_energy": "Zn 39%, F 23%, Te 21%"}, {"frequency_cm-1": 139, "symmetry": "B1g", "relative_intensity": null, "raman_active": true, "kinetic_energy": "Zn 68%, Te 22%"}, {"frequency_cm-1": 144, "symmetry": "B2g", "relative_intensity": null, "raman_active": true, "kinetic_energy": "Zn 83%"}, {"frequency_cm-1": 156, "symmetry": "B3u (∥ a)", "relative_intensity": 23, "raman_active": false, "kinetic_energy": "Zn 49%, O 30%, Te 16%"}, {"frequency_cm-1": 156, "symmetry": "B3g", "relative_intensity": null, "raman_active": true, "kinetic_energy": "Zn 44%, F 30%"}, {"frequency_cm-1": 157, "symmetry": "B1g", "relative_intensity": null, "raman_active": true, "kinetic_energy": "Te 44%, F 31%, Zn 16%"}, {"frequency_cm-1": 161, "symmetry": "B3u (∥ a)", "relative_intensity": 2, "raman_active": false, "kinetic_energy": "Zn 42%, F 42%"}, {"frequency_cm-1": 168, "symmetry": "Ag", "relative_intensity": null, "raman_active": true, "kinetic_energy": "Zn 59%, O 39%"}, {"frequency_cm-1": 170, "symmetry": "Au", "relative_intensity": null, "raman_active": false, "kinetic_energy": "F 60%, O 16%, Zn 16%"}, {"frequency_cm-1": 171, "symmetry": "B2u (∥ b)", "relative_intensity": 13, "raman_active": false, "kinetic_energy": "F 58%, Te 29%"}, {"frequency_cm-1": 173, "symmetry": "B2g", "relative_intensity": null, "raman_active": true, "kinetic_energy": "F 68%, Te 18%"}, {"frequency_cm-1": 178, "symmetry": "B1g", "relative_intensity": null, "raman_active": true, "kinetic_energy": "Zn 47%, F 36%"}, {"frequency_cm-1": 182, "symmetry": "Ag", "relative_intensity": null, "raman_active": true, "kinetic_energy": "F 76%"}, {"frequency_cm-1": 183, "symmetry": "B1u (∥ c)", "relative_intensity": 0, "raman_active": false, "kinetic_energy": "Zn 36%, F 33%, Te 20%"}, {"frequency_cm-1": 195, "symmetry": "B1g", "relative_intensity": null, "raman_active": true, "kinetic_energy": "Zn 49%, F 24%, O 17%"}, {"frequency_cm-1": 201, "symmetry": "B1u (∥ c)", "relative_intensity": 4, "raman_active": false, "kinetic_energy": "Zn 48%, F 28%"}, {"frequency_cm-1": 204, "symmetry": "B1u (∥ c)", "relative_intensity": 11, "raman_active": false, "kinetic_energy": "Zn 69%"}, {"frequency_cm-1": 205, "symmetry": "B2u (∥ b)", "relative_intensity": 10, "raman_active": false, "kinetic_energy": "Zn 35%, O 30%, F 23%"}, {"frequency_cm-1": 206, "symmetry": "B2g", "relative_intensity": null, "raman_active": true, "kinetic_energy": "Zn 80%"}, {"frequency_cm-1": 207, "symmetry": "B3g", "relative_intensity": null, "raman_active": true, "kinetic_energy": "Zn 75%, F 17%"}, {"frequency_cm-1": 207, "symmetry": "Ag", "relative_intensity": null, "raman_active": true, "kinetic_energy": "Zn 55%, O 19%, F 18%"}, {"frequency_cm-1": 210, "symmetry": "B2u (∥ b)", "relative_intensity": 40, "raman_active": false, "kinetic_energy": "O 33%, F 32%, Zn 31%"}, {"frequency_cm-1": 210, "symmetry": "Au", "relative_intensity": null, "raman_active": false, "kinetic_energy": "F 75%, O 18%"}, {"frequency_cm-1": 214, "symmetry": "B1g", "relative_intensity": null, "raman_active": true, "kinetic_energy": "F 84%"}, {"frequency_cm-1": 217, "symmetry": "B3u (∥ a)", "relative_intensity": 15, "raman_active": false, "kinetic_energy": "Zn 36%, O 34%, Te 18%"}, {"frequency_cm-1": 218, "symmetry": "Ag", "relative_intensity": null, "raman_active": true, "kinetic_energy": "F 64%, Zn 19%, O 15%"}, {"frequency_cm-1": 222, "symmetry": "Au", "relative_intensity": null, "raman_active": false, "kinetic_energy": "Zn 64%, F 18%"}, {"frequency_cm-1": 224, "symmetry": "B1u (∥ c)", "relative_intensity": 46, "raman_active": false, "kinetic_energy": "F 62%, Zn 17%"}, {"frequency_cm-1": 230, "symmetry": "B3g", "relative_intensity": null, "raman_active": true, "kinetic_energy": "Zn 40%, F 30%, O 18%"}, {"frequency_cm-1": 237, "symmetry": "B2g", "relative_intensity": null, "raman_active": true, "kinetic_energy": "O 41%, Zn 25%, F 23%"}, {"frequency_cm-1": 241, "symmetry": "B3g", "relative_intensity": null, "raman_active": true, "kinetic_energy": "O 46%, Zn 21%, F 20%"}, {"frequency_cm-1": 245, "symmetry": "Ag", "relative_intensity": null, "raman_active": true, "kinetic_energy": "Zn 29%, O 28%, F 27%"}, {"frequency_cm-1": 250, "symmetry": "B2u (∥ b)", "relative_intensity": 9, "raman_active": false, "kinetic_energy": "F 59%, Zn 24%, O 16%"}, {"frequency_cm-1": 253, "symmetry": "Au", "relative_intensity": null, "raman_active": false, "kinetic_energy": "F 50%, Zn 35%"}, {"frequency_cm-1": 256, "symmetry": "B3g", "relative_intensity": null, "raman_active": true, "kinetic_energy": "F 62%, Zn 24%"}, {"frequency_cm-1": 256, "symmetry": "B2g", "relative_intensity": null, "raman_active": true, "kinetic_energy": "Zn 44%, F 41%"}, {"frequency_cm-1": 260, "symmetry": "B1g", "relative_intensity": null, "raman_active": true, "kinetic_energy": "O 63%, Zn 20%"}, {"frequency_cm-1": 266, "symmetry": "B3u (∥ a)", "relative_intensity": 8, "raman_active": false, "kinetic_energy": "F 65%"}, {"frequency_cm-1": 266, "symmetry": "B2g", "relative_intensity": null, "raman_active": true, "kinetic_energy": "Zn 37%, O 23%, Te 22%"}, {"frequency_cm-1": 272, "symmetry": "B1u (∥ c)", "relative_intensity": 3, "raman_active": false, "kinetic_energy": "F 38%, O 38%, Zn 17%"}, {"frequency_cm-1": 278, "symmetry": "B3u (∥ a)", "relative_intensity": 25, "raman_active": false, "kinetic_energy": "F 57%, O 31%"}, {"frequency_cm-1": 289, "symmetry": "B1u (∥ c)", "relative_intensity": 6, "raman_active": false, "kinetic_energy": "F 51%, O 22%, Te 15%"}, {"frequency_cm-1": 297, "symmetry": "Au", "relative_intensity": null, "raman_active": false, "kinetic_energy": "O 58%, F 36%"}, {"frequency_cm-1": 306, "symmetry": "B3u (∥ a)", "relative_intensity": 9, "raman_active": false, "kinetic_energy": "F 54%, Zn 32%"}, {"frequency_cm-1": 318, "symmetry": "Ag", "relative_intensity": null, "raman_active": true, "kinetic_energy": "O 57%, F 29%"}, {"frequency_cm-1": 323, "symmetry": "B2u (∥ b)", "relative_intensity": 0, "raman_active": false, "kinetic_energy": "F 62%, O 33%"}, {"frequency_cm-1": 324, "symmetry": "B3g", "relative_intensity": null, "raman_active": true, "kinetic_energy": "F 54%, O 44%"}, {"frequency_cm-1": 342, "symmetry": "B2g", "relative_intensity": null, "raman_active": true, "kinetic_energy": "O 62%, F 30%"}, {"frequency_cm-1": 350, "symmetry": "B1u (∥ c)", "relative_intensity": 10, "raman_active": false, "kinetic_energy": "O 66%, F 24%"}, {"frequency_cm-1": 357, "symmetry": "B2g", "relative_intensity": null, "raman_active": true, "kinetic_energy": "F 78%, O 17%"}, {"frequency_cm-1": 358, "symmetry": "B1g", "relative_intensity": null, "raman_active": true, "kinetic_energy": "O 51%, F 47%"}, {"frequency_cm-1": 362, "symmetry": "B3u (∥ a)", "relative_intensity": 0, "raman_active": false, "kinetic_energy": "O 64%, F 33%"}, {"frequency_cm-1": 376, "symmetry": "B1g", "relative_intensity": null, "raman_active": true, "kinetic_energy": "F 56%, O 41%"}, {"frequency_cm-1": 377, "symmetry": "Ag", "relative_intensity": null, "raman_active": true, "kinetic_energy": "F 70%, O 27%"}, {"frequency_cm-1": 390, "symmetry": "B3g", "relative_intensity": null, "raman_active": true, "kinetic_energy": "O 67%, F 28%"}, {"frequency_cm-1": 395, "symmetry": "B2u (∥ b)", "relative_intensity": 27, "raman_active": false, "kinetic_energy": "O 78%"}, {"frequency_cm-1": 416, "symmetry": "Au", "relative_intensity": null, "raman_active": false, "kinetic_energy": "O 74%, F 19%"}, {"frequency_cm-1": 451, "symmetry": "Ag", "relative_intensity": null, "raman_active": true, "kinetic_energy": "O 92%"}, {"frequency_cm-1": 453, "symmetry": "Au", "relative_intensity": null, "raman_active": false, "kinetic_energy": "O 85%"}, {"frequency_cm-1": 463, "symmetry": "B1g", "relative_intensity": null, "raman_active": true, "kinetic_energy": "O 94%"}, {"frequency_cm-1": 464, "symmetry": "B3g", "relative_intensity": null, "raman_active": true, "kinetic_energy": "O 72%, F 26%"}, {"frequency_cm-1": 464, "symmetry": "B2u (∥ b)", "relative_intensity": 1, "raman_active": false, "kinetic_energy": "O 84%, F 16%"}, {"frequency_cm-1": 474, "symmetry": "B2g", "relative_intensity": null, "raman_active": true, "kinetic_energy": "O 81%"}, {"frequency_cm-1": 484, "symmetry": "B1u (∥ c)", "relative_intensity": 16, "raman_active": false, "kinetic_energy": "O 87%"}, {"frequency_cm-1": 485, "symmetry": "B3u (∥ a)", "relative_intensity": 23, "raman_active": false, "kinetic_energy": "O 85%"}, {"frequency_cm-1": 620, "symmetry": "B3u (∥ a)", "relative_intensity": 61, "raman_active": false, "kinetic_energy": "O 89%", "motion": "stretches Te–O"}, {"frequency_cm-1": 626, "symmetry": "Ag", "relative_intensity": null, "raman_active": true, "kinetic_energy": "O 91%", "motion": "stretches Te–O"}, {"frequency_cm-1": 648, "symmetry": "B1u (∥ c)", "relative_intensity": 23, "raman_active": false, "kinetic_energy": "O 90%", "motion": "stretches Te–O"}, {"frequency_cm-1": 661, "symmetry": "B2g", "relative_intensity": null, "raman_active": true, "kinetic_energy": "O 89%", "motion": "stretches Te–O"}, {"frequency_cm-1": 662, "symmetry": "Au", "relative_intensity": null, "raman_active": false, "kinetic_energy": "O 90%", "motion": "stretches Te–O"}, {"frequency_cm-1": 678, "symmetry": "B2u (∥ b)", "relative_intensity": 100, "raman_active": false, "kinetic_energy": "O 89%", "motion": "stretches Te–O"}, {"frequency_cm-1": 753, "symmetry": "B3u (∥ a)", "relative_intensity": 26, "raman_active": false, "kinetic_energy": "O 93%", "motion": "stretches Te–O"}, {"frequency_cm-1": 755, "symmetry": "B1u (∥ c)", "relative_intensity": 14, "raman_active": false, "kinetic_energy": "O 92%", "motion": "stretches Te–O"}, {"frequency_cm-1": 764, "symmetry": "B3g", "relative_intensity": null, "raman_active": true, "kinetic_energy": "O 92%", "motion": "stretches Te–O"}, {"frequency_cm-1": 793, "symmetry": "Ag", "relative_intensity": null, "raman_active": true, "kinetic_energy": "O 95%", "motion": "stretches Te–O"}, {"frequency_cm-1": 798, "symmetry": "B1g", "relative_intensity": null, "raman_active": true, "kinetic_energy": "O 92%", "motion": "stretches Te–O"}, {"frequency_cm-1": 809, "symmetry": "B2g", "relative_intensity": null, "raman_active": true, "kinetic_energy": "O 92%", "motion": "stretches Te–O"}]}, "ground_state": {"method": "r²SCAN", "program": "dft", "energy_above_hull_meV_per_atom": 0, "magnetic_order": "none"}, "notes_on_the_results": {"notes": ["The Born charges, as means over directions and each element's atoms, are 2.45 for Zn, 3.32 for Te, −1.82 for O and −1.39 for F. A line's dipole needn't follow from the mean Born charges, since their principal values run from 2.60 to 3.97 for Te and from −2.85 to −1.10 for O."]}, "run_times": {"this_property": ["r²SCAN DFPT Γ-point phonons, permittivity and Born charges with their ground state (32 atoms, 45 k-points, further k-points of its own for the field's response): 3.2 min on 16 vCPUs (Intel Xeon)."]}}